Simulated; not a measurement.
{"title": "Electromigration barriers: the divacancy in Al3Sc", "crystal": {"formula": "Al3Sc", "structure": "L12", "space group": "Pm-3m (221)", "r²SCAN conventional cell's edges in Å, and its angles": [4.087, 4.087, 4.087, 90.0, 90.0, 90.0]}, "method": "Plane-wave PAW DFT in our DFT code, in a periodic cell of 108 sites, at the perfect crystal's lattice at 0 K, with no spin–orbit coupling or zero-point energy. The learned potential PET-MAD proposed the starting structures, and gives none of the values. Structures and vibrations are r²SCAN's, without spin, with 0.25 eV of Gaussian smearing and k-points about 0.26 Å⁻¹ apart. Energies are single points on an interpolated mesh that is three times as fine, extrapolated from 0.15 eV of smearing to none, each with a search for lower electronic and magnetic states at 0.36 Å⁻¹. PBEsol and RPBE take those structures, scaled to their own volumes of the crystal. The smooth cutoff's middle is 360 eV in r²SCAN and 360 eV in the others. Each energy is corrected to zero pressure, by r²SCAN's stress and bulk modulus. The vibrations of form 2 were run separately, in 5 minutes on an H100, and aren't among its listed runs.", "lab_check": "This method missed its lab check. The main method differed from the measured values of 12 energies of vacancies' formation and migration by 12% on average; 5 elements' activation energies of self-diffusion by 3% on average; 5 elements' diffusion coefficients at high temperatures by a factor of 6.9 on average (all too low); 7 tracers' activation energies in compounds by 27% on average (5 too high); and 4 tracers' diffusion coefficients in compounds by a factor of 110 on average (all too low). Those are in Al, Co, Cu, Mo, MoSi2, Ni2Si, Ni3Al, NiAl, TiAl and W, and we found no firm value for Ru, Rh or Ir. Only the compounds' tracers were outside our limits. Compounds were taken as exactly stoichiometric, though a slight excess of one element can move their energies by more than these misses.", "our_tests": "In r²SCAN, in five or six crystals of high symmetry, cells of over twice the size moved 24 single defects' formation energies by 2% on average (0.13 eV at most), and 10 vacancies' barriers by 2% (0.08 eV). One of those cells' 9 searches for an interstitial missed its lowest form, by 0.2 eV. Denser k-points moved such energies by under 1% on average, and prefactors by up to threefold. A second search, on another potential, repeated 20 of 20 defects' barriers, and VASP's single points differed on 13 by under 1% on average (0.04 eV at most). A search can still miss a lower form or route. ", "about": "As this defect travels it carries 1 Al atom the other way and 1 Sc atom the other way. A migration barrier is the highest saddle of the lowest route found on which the defect advances without end, over the lowest form that has the same atoms, which needn't lie on that route. How much it carries depends on its number too, so the activation energy adds its formation energy, with atoms taken from or given to the bulk. That is an effective energy at 300 °C, with the chemical potentials that the bulk's single defects set at the exact composition. Rates are from classical harmonic transition-state theory, with the forms in equilibrium with each other, and are poor for barriers under about 0.15 eV. All methods use r²SCAN's vibrations of all the free atoms, in which any mode under 1.0 THz counts as that, but for a saddle's unstable one. Diffusion is that of a walk on the listed hops. A hop with no prefactor of its own takes that of r²SCAN's limiting one, and a form with no vibrations of its own takes the entropy of r²SCAN's lowest. The walk's count of parallel paths can be threefold off. The temperatures stand for a working chip, an accelerated test and the hottest step in making its wiring, at zero pressure. The current's force isn't calculated here. Lengths are in Å, volumes in Å³, charges in e and moments in μB. Bader charges are rough, and are left out where the program found their basins unstable.", "search": {"about": "The potential tried hops of near atoms of either element into an empty site, and of two in a chain where one alone fell back. The defect had to stay within about 5 Å across, with at most three further misplaced atoms or empty sites. It sought no saddle over 7 eV. r²SCAN screened the likely hops by single points, and refined the lowest routes by climbing-image elastic bands.", "on the potential": {"forms": 62, "elastic bands": 160}, "in r²SCAN": {"single points": 11, "relaxations": 5, "elastic bands": 4}}, "effective formation energy of its lowest form, eV": {"r²SCAN": 2.54, "PBEsol": 2.57, "RPBE": 2.19, "spread": "0.39 eV, or 16% of their mean size"}, "binding energy of form 1 against its parts far apart (Al vacancy and Sc vacancy), in eV, positive if bound": {"r²SCAN": -0.01, "PBEsol": 0.01, "RPBE": -0.02}, "supercell": [[12.2599, 0.0, 0.0], [0.0, 12.2599, 0.0], [0.0, 0.0, 12.2599]], "perfect crystal, in r²SCAN": {"Al": {"mean Bader charge": -0.42, "mean Bader volume": 18.9}, "Sc": {"mean Bader charge": 1.26, "mean Bader volume": 11.5}}, "forms, with energies over each method's lowest": [{"form": 1, "energy, eV": {"r²SCAN": 0.0, "PBEsol": 0.0, "RPBE": 0.0}, "in r²SCAN": {"parts": [{"part": "Al vacancy", "neighbours": {"Al": "4 at 2.82, 4 at 2.83", "Sc": "1 at 2.90, 2 at 2.93"}, "neighbours in the perfect cell": {"Al": "8 at 2.89", "Sc": "4 at 2.89"}, "neighbours' mean Bader charges": {"Al": -0.36, "Sc": 1.26}}, {"part": "Sc vacancy", "neighbours": {"Al": "2 at 2.78, 5 at 2.80, 4 at 2.82"}, "neighbours in the perfect cell": {"Al": "12 at 2.89"}, "neighbours' mean Bader charges": {"Al": -0.31}}], "the parts' distances from each other": [2.89], "structure": {"elements, in order": "Al80Sc26", "positions": [[1.9628, 0.0205, 1.9944], [1.9621, 1.9942, 0.0209], [0.0001, 2.0437, 6.1021], [2.045, 0.0011, 6.1279], [2.0117, 2.027, 4.0407], [-0.0002, 1.9836, 10.3107], [1.9938, 0.0, 10.269], [2.035, 2.032, 8.1841], [0.0, 6.1018, 2.0437], [2.0114, 4.0407, 2.0269], [2.0451, 6.1281, 0.0012], [0.0, 6.1352, 6.1353], [2.0401, 4.0828, 6.1247], [2.04, 6.1246, 4.0827], [0.0002, 6.1394, 10.2104], [2.0364, 4.0789, 10.2236], [2.042, 6.1284, 8.1734], [0.0, 10.3105, 1.9836], [2.0349, 8.1841, 2.032], [1.9938, 10.269, -0.0001], [0.0, 10.2106, 6.1392], [2.0419, 8.1733, 6.1285], [2.0361, 10.2236, 4.0789], [-0.0002, 10.2803, 10.2802], [2.0336, 8.1851, 10.2302], [2.0336, 10.2302, 8.1851], [4.0843, 2.0361, 2.0361], [6.1299, 0.0039, 2.0444], [6.13, 2.0443, 0.0038], [4.0701, 2.0401, 6.1209], [6.1299, -0.0008, 6.1248], [6.1298, 2.042, 4.082], [4.0566, 2.0343, 10.2359], [6.13, 0.0076, 10.2233], [6.1299, 2.0424, 8.174], [4.07, 6.121, 2.04], [6.13, 4.0821, 2.042], [6.1301, 6.1248, -0.0008], [4.0806, 6.1263, 6.1263], [6.1299, 4.0781, 6.1228], [6.1298, 6.1227, 4.0782], [4.0814, 6.1272, 10.2172], [6.13, 4.0765, 10.2197], [6.1299, 6.1276, 8.1741], [4.0565, 10.2357, 2.0343], [6.1299, 8.1737, 2.0425], [6.13, 10.2232, 0.0079], [4.0812, 10.2172, 6.1272], [6.1298, 8.1741, 6.1276], [6.1298, 10.2197, 4.0764], [4.0771, 10.2305, 10.2306], [6.13, 8.1784, 10.2168], [6.13, 10.2168, 8.1785], [8.1754, 2.0361, 2.0363], [10.2967, 0.0201, 1.9947], [10.298, 1.9942, 0.0216], [8.1897, 2.0402, 6.1209], [10.2149, 0.0013, 6.128], [10.2481, 2.0272, 4.041], [8.2036, 2.0343, 10.2358], [10.2661, 0.0, 10.269], [10.2249, 2.032, 8.184], [8.1899, 6.1209, 2.0402], [10.2486, 4.0404, 2.027], [10.2149, 6.1279, 0.0012], [8.1791, 6.1263, 6.1263], [10.2197, 4.0829, 6.1247], [10.2198, 6.1246, 4.0828], [8.1786, 6.1272, 10.217], [10.2236, 4.0788, 10.2235], [10.218, 6.1285, 8.1733], [8.2032, 10.2357, 2.0344], [10.2249, 8.1842, 2.0321], [10.2661, 10.2689, -0.0003], [8.1786, 10.2171, 6.1272], [10.218, 8.1732, 6.1285], [10.2237, 10.2235, 4.0791], [8.1828, 10.2305, 10.2306], [10.2263, 8.1851, 10.2302], [10.2264, 10.2303, 8.1851], [0.0, -0.0206, 4.1187], [0.0, 0.0066, 8.1627], [0.0, 4.1194, -0.0212], [0.0, 4.0943, 4.0946], [0.0, 4.0796, 8.173], [-0.0001, 8.1627, 0.0066], [0.0001, 8.1727, 4.0797], [0.0, 8.1742, 8.1741], [4.0879, 0.0068, 0.0069], [4.0863, -0.001, 4.0855], [4.091, -0.001, 8.1713], [4.0865, 4.0856, -0.001], [4.0758, 4.0743, 4.0742], [4.0794, 4.076, 8.177], [4.091, 8.1713, -0.001], [4.0792, 8.1769, 4.0761], [4.0761, 8.1831, 8.183], [8.1722, 0.0069, 0.007], [8.1734, -0.001, 4.0857], [8.1689, -0.001, 8.1713], [8.1737, 4.0854, -0.0009], [8.1839, 4.0743, 4.0743], [8.1805, 4.0761, 8.1769], [8.169, 8.1712, -0.001], [8.1805, 8.1769, 4.0761], [8.1838, 8.183, 8.1829]]}}}, {"form": 2, "energy, eV": {"r²SCAN": 0.02, "PBEsol": 0.04, "RPBE": 0.0}, "in r²SCAN": {"parts": ["Al vacancy", "Sc vacancy"], "the parts' distances from each other": [5.01], "its vibrations' entropy over form 1's, with thermal expansion, in k": 0.0, "its share of these defects at 300 °C": 0.59}}, {"form": 3, "energy, eV": {"r²SCAN": 1.33, "PBEsol": 1.32, "RPBE": 1.17}, "in r²SCAN": {"parts": ["Sc vacancy", "Sc vacancy", "Sc on Al's site"], "the parts' distances from each other, from an antisite's lattice site": [4.09, 2.89, 2.89]}}, {"form": 4, "energy, eV": {"r²SCAN": 1.49, "PBEsol": 1.47, "RPBE": 1.32}, "in r²SCAN": {"parts": ["Sc vacancy", "Sc vacancy", "Sc on Al's site"], "the parts' distances from each other, from an antisite's lattice site": [5.78, 2.89, 2.89]}}, {"form": 5, "energy, eV": {"r²SCAN": 1.5, "PBEsol": 1.38, "RPBE": 1.27}, "in r²SCAN": {"parts": ["Al vacancy", "Al vacancy", "Al on Sc's site"], "the parts' distances from each other, from an antisite's lattice site": [4.09, 2.89, 2.89]}}], "hops, with energies likewise": [{"hop": 1, "from form": 1, "to form": 5, "moves": ["Al goes 2.51 Å along about ⟨01-1⟩, from Al's site to Sc's site"], "saddle, eV": {"r²SCAN": 1.58, "PBEsol": 1.44, "RPBE": 1.33}}, {"hop": 2, "from form": 1, "to form": 3, "moves": ["Sc goes 2.71 Å along about ⟨01-1⟩, from Sc's site to Al's site"], "saddle, eV": {"r²SCAN": 1.9, "PBEsol": 1.83, "RPBE": 1.67}, "r²SCAN Vineyard prefactor from form 1, THz": 30.0}, {"hop": 3, "from form": 1, "to form": 4, "moves": ["Sc goes 2.9 Å along about ⟨011⟩, from Sc's site to Al's site"], "saddle, eV": {"r²SCAN": 1.93, "PBEsol": 1.85, "RPBE": 1.7}, "r²SCAN Vineyard prefactor from form 1, THz": 29.0}], "directions": {"in any direction": {"the hops in one period of r²SCAN's route, each in some orientation and sense": [2, 2, 1, 1], "limiting hop": {"r²SCAN": 2, "PBEsol": 2, "RPBE": 2}, "migration barrier, eV": {"r²SCAN": 1.9, "PBEsol": 1.83, "RPBE": 1.67, "spread": "0.23 eV, or 13% of their mean size"}, "activation energy, with its formation, eV": {"r²SCAN": 4.44, "PBEsol": 4.41, "RPBE": 3.86, "spread": "0.59 eV, or 14% of their mean size"}, "r²SCAN migration volume": 4.4, "rates": {"r²SCAN unstable mode, i THz": 3.4, "r²SCAN Vineyard prefactor from form 1, in the fixed cell, THz": 30.0, "prefactor with thermal expansion, as used, THz": 100.0, "log10 of the passages over one such saddle each way, per second, over the number of defects in the lowest form": {"100 °C": {"r²SCAN": -11.6, "PBEsol": -10.7, "RPBE": -8.5, "spread": 3.1}, "300 °C": {"r²SCAN": -2.7, "PBEsol": -2.1, "RPBE": -0.7, "spread": 2.0}, "400 °C": {"r²SCAN": -0.2, "PBEsol": 0.3, "RPBE": 1.5, "spread": 1.7}}}, "log10 of the defect's own diffusion coefficient at 300 °C, in cm²/s": {"r²SCAN": -18.4, "PBEsol": -17.7, "RPBE": -16.4}, "limiting saddle, in r²SCAN": {"moving atoms": [{"element": "Sc", "off the straight line": 0.08, "neighbours": {"Al": "2 at 2.69, 2 at 2.71, 1 at 3.06, 1 at 3.18", "Sc": "1 at 3.31"}, "Bader charge": 1.27, "Bader volume": 13.8}], "structure": {"elements, in order": "Al80Sc26", "positions": [[1.9219, 0.1045, 1.9156], [2.1769, 1.9122, -0.1131], [0.0, 2.0527, 6.1024], [2.0357, 0.0135, 6.1083], [2.0008, 2.0753, 3.9809], [0.0, 1.96, 10.39], [2.0267, -0.0434, 10.2342], [2.0254, 2.0322, 8.216], [-0.0001, 6.0471, 2.0071], [2.1686, 4.1845, 2.1385], [1.9815, 6.0603, 0.0072], [0.0, 6.1428, 6.1506], [2.0465, 4.079, 6.1402], [2.0588, 6.1518, 4.1152], [-0.0001, 6.0749, 10.2768], [1.9583, 4.0555, 10.3074], [2.0266, 6.1147, 8.1933], [0.0, 10.3091, 1.9687], [2.0267, 8.1584, 2.0259], [2.0009, 10.2645, 0.0021], [0.0, 10.2223, 6.1225], [2.0376, 8.1883, 6.131], [2.0234, 10.244, 4.0589], [0.0, 10.2727, 10.2783], [2.0184, 8.1722, 10.242], [2.033, 10.2251, 8.171], [4.1043, 2.0343, 2.0403], [6.1299, -0.0075, 2.0561], [6.1299, 2.0358, 0.0011], [4.0708, 2.0411, 6.1225], [6.13, 0.0006, 6.1104], [6.1299, 2.0319, 4.0903], [4.1037, 2.0209, 10.2106], [6.13, -0.0091, 10.1879], [6.13, 2.0406, 8.1467], [4.1015, 6.1446, 2.0546], [6.1299, 4.0859, 2.0562], [6.13, 6.128, 0.0025], [4.0816, 6.1446, 6.1444], [6.13, 4.0941, 6.1512], [6.13, 6.1557, 4.0927], [4.0634, 6.1121, 10.2316], [6.1299, 4.0797, 10.2185], [6.13, 6.1294, 8.1875], [4.0579, 10.2348, 2.0311], [6.13, 8.1977, 2.0446], [6.13, 10.1895, -0.0112], [4.0762, 10.2219, 6.1197], [6.1299, 8.1819, 6.1351], [6.13, 10.2305, 4.0785], [4.077, 10.2098, 10.2088], [6.13, 8.1603, 10.2132], [6.13, 10.2046, 8.1633], [8.1553, 2.0343, 2.0404], [10.338, 0.1044, 1.9157], [10.0832, 1.9125, -0.1128], [8.1892, 2.0411, 6.1225], [10.2242, 0.0135, 6.1083], [10.2591, 2.0752, 3.981], [8.1563, 2.021, 10.2106], [10.2334, -0.0432, 10.2343], [10.2345, 2.0323, 8.216], [8.1585, 6.1445, 2.0545], [10.0914, 4.1842, 2.1383], [10.2783, 6.0604, 0.0071], [8.1783, 6.1446, 6.1443], [10.2134, 4.079, 6.1401], [10.2011, 6.1518, 4.1151], [8.1966, 6.1121, 10.2316], [10.3015, 4.0556, 10.3074], [10.2333, 6.1147, 8.1933], [8.2021, 10.2348, 2.0311], [10.2332, 8.1584, 2.0259], [10.259, 10.2645, 0.0021], [8.1837, 10.2219, 6.1197], [10.2224, 8.1883, 6.131], [10.2364, 10.244, 4.0588], [8.183, 10.2099, 10.2089], [10.2414, 8.1722, 10.242], [10.227, 10.2251, 8.1711], [0.0, 0.0196, 4.075], [0.0, 0.0016, 8.1594], [0.0003, 3.0302, 0.9987], [0.0, 4.1392, 4.1148], [0.0, 4.0698, 8.1723], [0.0, 8.1696, 0.011], [0.0, 8.1758, 4.076], [0.0, 8.1763, 8.1756], [4.1503, -0.0434, -0.015], [4.0656, 0.0145, 4.0673], [4.0907, -0.0027, 8.1489], [4.1051, 4.0872, 0.0035], [4.125, 4.0965, 4.1229], [4.0747, 4.0764, 8.1837], [4.086, 8.1683, -0.002], [4.0726, 8.1965, 4.0735], [4.0582, 8.1695, 8.1932], [8.1097, -0.0433, -0.0149], [8.1943, 0.0145, 4.0673], [8.1693, -0.0027, 8.1489], [8.1547, 4.0872, 0.0035], [8.135, 4.0964, 4.1228], [8.1851, 4.0764, 8.1837], [8.1739, 8.1684, -0.0021], [8.1873, 8.1965, 4.0735], [8.2017, 8.1695, 8.1932]]}}}}, "for reference, copper's vacancy, calculated alike": {"migration barrier, eV": {"r²SCAN": 0.81, "PBEsol": 0.82, "RPBE": 0.69}, "activation energy, with its formation, eV": {"r²SCAN": 1.96, "PBEsol": 2.07, "RPBE": 1.68}}, "run_times": ["r²SCAN relaxation of the crystal, and its stresses in each functional, in our DFT code (4 atoms): 18 s on 16 vCPUs (AMD EPYC).", "r²SCAN relaxation in our DFT code, 6 runs (106 to 108 atoms): 7 to 10 s each on one H200.", "r²SCAN single point, with a search for lower electronic states, in our DFT code, 9 runs (106 to 108 atoms): 14 to 25 s each on one H200.", "PBEsol single point, with a search for lower electronic states, in our DFT code, 9 runs (106 to 108 atoms): 11 to 16 s each on one H200.", "RPBE single point, with a search for lower electronic states, in our DFT code, 9 runs (106 to 108 atoms): 11 to 17 s each on one H200.", "r²SCAN vibrations in our DFT code, 5 runs (106 to 108 atoms): 8 to 193 s each on one H200.", "search for forms and paths on a learned potential (106 atoms): 1,981 s on 16 vCPUs (AMD EPYC).", "r²SCAN single points on proposed structures in our DFT code, 2 runs (106 atoms): 15 to 19 s each on one H200.", "r²SCAN climbing-image elastic band in our DFT code, 4 runs (106 atoms): 17 to 23 s each on one H200."]}